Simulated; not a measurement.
{"property": "local vibrational modes of a defect", "host": "α-Al₂O₃", "formula": "Al2O3", "defect": "Ga on a site of Al paired with N on a site of O", "symbol": "Ga_Al–N_O", "charge": "+3", "space_group_of_the_host": "R-3c", "series": ["Local modes of N on a site of O paired with another defect, in α-Al₂O₃", "Local modes of Ga_Al–N_O in α-Al₂O₃, by charge", "Local modes of Ga_Al–N_O(+3) across hosts"], "method": "Every value is calculated by DFT, and not measured, in the plane-wave PAW program VASP 6.6.1, and is in the meta-GGA r²SCAN unless it's under another method's name. The cell has 80 sites, on the lattice of r²SCAN in our DFT code, with one mean-value k-point, a cutoff of 500 eV and the PAW files Al, Ga_d_GW, N_GW_new and O_GW_new. Its charge has a uniform background, and its forces no correction for that. Each run began with a rough one in PBEsol, from neutral atoms, whose mismatch in charge can set off a BRMIX warning there. The form and spin that it starts from were the lowest at this charge in HSE06, in a search of many sites, shapes and spins in our DFT code, on an earlier build, in which this charge is stable for some Fermi levels. That leaves out states whose carrier spreads into the host's bands. Such a search misses a lower form in about 4% of cases. r²SCAN relaxed that start, and moved the light atom (N#1) by ±0.02 Å along three axes. The other force constants began as the perfect supercell's in r²SCAN, with guessed springs for new bonds. Those that a local mode needs were then calculated, by further moves along it, until at least 95% of it lay along calculated moves. That analysis is by our own code. To compare methods, the screened hybrid HSE06 and the GGAs PBEsol and RPBE were each set to relax the defect in that cell, and to move it there along the highest of those modes, up to three (only the highest of a degenerate set), allowing for a small change in their shape. All keep that one lattice. Each method's own would change its values. There is no dispersion term, spin–orbit coupling, temperature or zero-point expansion of the lattice.", "lab_check": "For modes of heavier atoms, r²SCAN passed a check against 45 measured lines in semiconductors, with none in an oxide. It found no mode for one. Its harmonic values of the rest were 2.0% off on average and 9% at worst, and its changes between defects in one host were 8% off, with the right sign in 269 of the 270 that were over 3%. HSE06 was about 2% off, and PBEsol and RPBE 3 to 4% too low. Over both H and heavier atoms, 45 isotope shifts were 4.6% off. Most of the measured lines were read in abstracts, reviews and tables, and no mode in a gap of the host's bands was among them.", "known_error": "In 95 defects in oxides, nitrides and other crystals with wide gaps, a cell of about twice this size changed local modes by 0.5% on average and 2.6% at most, but for one that relaxed otherwise. A 2×2×2 k-mesh changed those of about 120 defects by 0.2% on average and 3% at most. Harder PAW files at 950 eV changed 115 defects' modes by 0.5% on average and 7% at most. Moving every atom changed three defects' by at most 0.2%. A mode near a band's edge can count as local in one cell and not in another, and one can be missed if it's weakly localised, above all in a gap, or if it lies mostly on a displaced neighbour. Under 1,000 cm⁻¹ HSE06's values, which come from its forces, are now and then rough. ", "definitions": "A local mode here lies outside the perfect crystal's phonon bands (over 1% above their top, or in a gap and 2.5% clear of them), and has at least 30% of its kinetic energy on the light atoms and their neighbours. The defect's other atoms may have modes of their own, which are given apart, and only where they were calculated and lie over 2% above the bands. The point group is that of the atoms within about 3 Å of the defect, to 0.05 Å. Modes that it makes degenerate are given as one, at their mean, since the cell's shape and its k-points can split them, and can lower the point group too. Wavenumbers are harmonic unless they're called anharmonic, and are for each element's commonest isotope. Whether a mode shows in infrared absorption or Raman scattering isn't calculated. A light atom's force constants and own wavenumbers are with every other atom held, along its three principal axes, and aren't lines of a spectrum. Its quartiles are those of the wavenumbers among which its kinetic energy along that axis is shared once all atoms move. Inside the host's bands these are rough, since they rest mostly on the perfect crystal's force constants, and are no sharp lines. A small v is a vacancy.", "notes": ["In the search this charge was not stable in r²SCAN, so it may not occur in equilibrium."], "structure_in_r²SCAN": {"shape": "One N lies between the sites, with 2 O at 1.48 to 1.51 Å and 3 Al at 2.07 to 2.27 Å. One Ga lies on a 6-fold site of Al, with 5 O at 1.83 to 2.08 Å. A 4-fold site of O is empty, 1.10 Å from the N and 2.16 Å from the Ga. Those two atoms are 3.17 Å apart. Of the host's other atoms, these have drawn apart: O–Al from 1.97 to 2.75 Å.", "point_group": "C1", "atoms_Å": {"N#1": "0.000 0.000 0.000", "O#2": "-1.078 0.436 0.919", "O#3": "0.847 -0.714 1.030", "Al#4": "-0.652 -1.017 -1.686", "Al#5": "1.990 0.631 0.052", "Al#6": "-0.500 2.150 0.514", "Ga#7": "-0.652 2.019 -2.353"}, "largest_force_left_eV/Å": 0.005}, "electrons_in_r²SCAN": {"net_spin_μB": 0, "least_gap_within_one_spin_at_the_k_point_eV": 4.61, "energies_of_other_net_spins_above_it_unrelaxed_eV": {"2 μB": 3.89}}, "top_of_the_host's_phonon_bands_in_r²SCAN": "877 cm⁻¹, from the force constants of a perfect cell of 190 sites. Those lack the long-range field of the longest longitudinal optical waves, which may lie higher, or in a gap. Without that field a gap among the optical bands can also close, and a mode in it then isn't listed.", "local_modes": [{"r²SCAN_wavenumber_cm⁻¹": 890, "degeneracy": 1, "lies": "1% above the host's phonon bands, but so near them that the longest longitudinal optical waves, which the cell lacks, may reach it", "shares_of_its_kinetic_energy": {"N#1": 0.56, "O#2": 0.2, "O#3": 0.1}, "moves_for_a_longest_of_1": {"N#1": "0.21 -0.17 -0.96", "O#2": "-0.28 -0.01 0.48", "O#3": "-0.02 0.00 0.40", "Al#4": "0.07 0.03 0.07", "Al#5": "-0.03 -0.01 -0.05", "Al#6": "0.04 0.07 -0.06"}, "changes_of_bonds_with_those_moves": {"N#1–O#2": 1.3, "N#1–O#3": 0.72, "N#1–Al#4": -0.89, "N#1–Al#5": -0.16, "N#1–Al#6": 0.47}, "direction_of_N#1's_move": "16° from the c axis", "isotopes_in_r²SCAN": [{"change": "¹⁵N in place of ¹⁴N at N#1", "no_value": "It then mixes with other modes, or no longer counts as local."}], "by_method_cm⁻¹": {"r²SCAN": 890, "HSE06": 965, "PBEsol": 887, "RPBE": 865}, "methods'_range_as_%_of_their_mean": 11.1}], "light_atoms_in_r²SCAN": [{"atom": "N#1", "neighbours_Å": {"O#2": 1.482, "O#3": 1.512, "Al#4": 2.074, "Al#5": 2.088, "Al#6": 2.266}, "principal_axes": [{"axis": "-0.07 0.23 0.97", "force_constant_eV/Å²": 29.3, "own_wavenumber_cm⁻¹": 755, "quartiles_cm⁻¹": [490, 890, 890]}, {"axis": "0.99 -0.06 0.09", "force_constant_eV/Å²": 19.5, "own_wavenumber_cm⁻¹": 615, "quartiles_cm⁻¹": [340, 700, 740]}, {"axis": "-0.08 -0.97 0.23", "force_constant_eV/Å²": 17.7, "own_wavenumber_cm⁻¹": 586, "quartiles_cm⁻¹": [450, 610, 680]}]}], "bonds_by_method_Å": {"mean from N#1 to O#2 and O#3": {"r²SCAN": 1.497, "HSE06": 1.465, "PBEsol": 1.485, "RPBE": 1.506}}, "host_crystal": {"primitive_cell_Å": ["-4.7596 0.0000 0.0000", "2.3798 -4.1219 0.0000", "-2.3798 1.3740 4.3321"], "supercell_matrices": {"80 sites": [[-2, -2, 0], [-2, 0, 0], [0, 0, -2]]}}, "run_times": ["r²SCAN relaxation, force constants and local modes, in VASP, in the small cell (80 atoms): 1,542 s on 16 vCPUs (AMD EPYC).", "HSE06 relaxation and displacements, in VASP, in the small cell (80 atoms): 1,700 s on 16 vCPUs (AMD EPYC).", "PBEsol relaxation and displacements, in VASP, in the small cell (80 atoms): 337 s on 16 vCPUs (AMD EPYC).", "RPBE relaxation and displacements, in VASP, in the small cell (80 atoms): 203 s on 16 vCPUs (AMD EPYC).", "r²SCAN single point at another spin, in VASP, in the small cell (80 atoms): 77 s on 16 vCPUs (AMD EPYC)."]}